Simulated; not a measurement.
{"formula": "Ba3Zn4Sn2", "space_group": "C2/m", "property": "magnetic ground state among collinear orders", "method": {"name": "r²SCAN", "program": "dft", "known_error": "On metals with no moment on V to Ni or in an f shell in our tests, it told rightly whether a magnet has a net moment or is an antiferromagnet in 4 of 7, gave moments to 7 of 18 that have no magnetic order, and made weak magnets' moments several times too large. Its competing phases and elements may have used any of our builds. Put on one zero, their energies agreed within 0.13 meV per atom in nine of ten, but about one magnetic run in fifty ended in another state."}, "notes": ["The moments are spins alone, and a site's is that within a sphere whose radius is about 0.4 of its atom's shortest bond.", "A label such as Ba1 counts that element's sites, in the structure's order.", "The values with spin–orbit coupling rest on a further run, with no atom moved and the spins started along c. All the others leave it out.", "The polarisation is averaged over about 0.1 eV."], "caution": "Some of these results are doubtful; see the notes after them.", "values": {"magnetic_order": "ferromagnetic", "kind_of_order_is_decided_in_this_method": true, "net_moment_μB_per_formula_unit": 0.71, "magnetisation_T": 0.03, "site_moments_μB": {"Ba1": 0.06, "Ba2": 0.03, "Zn2": 0.04}, "spin_polarisation_at_fermi_level_percent": 33, "with_spin_orbit": {"net_spin_moment_μB_per_formula_unit": 0.67}, "without_it_on_the_same_k_points": {"net_spin_moment_μB_per_formula_unit": 0.67}, "list_of_orders": [{"order": "parallel spins", "energy_meV_per_magnetic_atom": 0}, {"order": "no moments", "energy_meV_per_magnetic_atom": 10.8}]}, "structure": {"cell": {"a": 12.709, "b": 4.642, "c": 9.509, "beta": 99.33}, "sites": [["Ba", "2a", 0, 0, 0], ["Ba", "4i", 0.3349, 0, 0.334], ["Zn", "4i", 0.0533, 0, 0.3927], ["Zn", "4i", 0.2742, 0, 0.9464], ["Sn", "4i", 0.3879, 0, 0.7226]], "relaxed_in": "r²SCAN", "starting_structure": "a guess, made by putting other elements into a known structure and scaling its cell"}, "ground_state": {"method": "r²SCAN", "program": "dft", "energy_above_hull_meV_per_atom": 65}, "notes_on_the_results": {"notes": ["By their coarse meshes of k-points, the list's energies can be several meV off.", "DFT often gives a metal weak moments that the real one lacks, so this one's may not be real.", "This is the lowest state found from seven collinear starts. The list's distances and energies, per magnetic atom, are from rougher runs with fewer k-points, on the structure relaxed from parallel spins. With the two compared states relaxed and with the full k-points, the best other state lies 10.9 meV per magnetic atom higher. Most of the moment lies outside the spheres of the atoms that count as magnetic, so these energies aren't couplings between those atoms' spins. The atoms that count as magnetic here are half of the Zn."]}}